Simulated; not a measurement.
{"formula": "Rb2MnFeH6", "space_group": "P-3m1", "property": "a calculation that gave no result", "of": {"calculation": "a fit to the energies of spin orders", "settings": {"transition": "Curie"}}, "method": {"name": "a fit to the energies of spin orders, for the crystal as relaxed in r²SCAN", "program": "The DFT code for the ground state"}, "notes": ["The remaining notes are on the crystal's structure and ground state.", "r²SCAN can choose the wrong magnetic order, or give one to a crystal that really has none."], "caution": "The crystal's structure or ground state is in some doubt; see the notes after the results.", "structure": {"cell": {"a": 5.996, "c": 4.776}, "sites": [["Rb", "2d", "1/3", "2/3", 0.2756], ["Mn", "1a", 0, 0, 0], ["Fe", "1b", 0, 0, 0.5], ["H", "6i", 0.1277, 0.8723, 0.7006]], "relaxed_in": "r²SCAN", "starting_structure": "a guess, made by putting other elements into another crystal's structure, and relaxing or resizing it with learned potentials"}, "ground_state": {"method": "r²SCAN", "program": "dft", "energy_above_hull_meV_per_atom": 0, "magnetic_order": "ferromagnetic", "kind_of_order_is_decided_in_this_method": false}, "notes_on_the_results": {"notes": ["The calculation in r²SCAN gave no ordering temperature. The couplings were to be fitted to the energies of collinear orders. 13 runs were made, in cells of up to 20 atoms, of which 8 are left out, for moments that changed their sizes or directions. The k-meshes have 36 to 80 points. That leaves too few to fix the couplings, so there are no values. Spins that turn over or change size with their order don't follow a Heisenberg model.", "The remaining notes are on the crystal's structure and ground state.", "The magnetic order is undecided, since the lowest states are too close to rank with confidence.", "Without a U, the gap in r²SCAN of a compound with moments on an open d shell can be several times too narrow."]}, "run_times": {"this_calculation": ["r²SCAN single point, 13 runs (spin-polarised): from 8 s (10 atoms, 80 k-points) to 40 s (20 atoms, 36 k-points) on 4 vCPUs (Intel Xeon), summing to 4.0 min."]}}